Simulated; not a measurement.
{"material": "P-3m1 AgBiS₂(10-10) on Fd-3m Si(100)", "family": "junctions of semiconductors and insulators", "design": {"substrate": "Si", "film": "AgBiS2", "fit": 1}, "method": "Our DFT code. r²SCAN+rVV10 with PAW at 480 eV and a dipole correction, on two stoichiometric slabs that meet at one interface, in vacuum. A metal's slab is about 12 Å thick, and another's about 18 to 22 Å, or less in the densest crystals. The learned potential PET-MAD, with D3, thins the strained film, relaxes each slab's far face, and searches the placings of a few stored endings. It moves a magnetic metal, and some other magnets, only as a whole, and those thin as a usual metal does. For up to three pairs of endings, DFT then relaxes up to 6 Å on each side of the interface, with the rest of the film rigid, and the same atoms of each slab alone. The values are those of the pair with the highest work of separation less the cost of its two cuts, which is the potential's less what the bare slabs gain in DFT. Band edges are the unstrained bulk crystals' in HSE06, plus spin–orbit shifts from r²SCAN in VASP where an element is as heavy as Cu (in a magnet, only with Se, Br, Te or I). They are lined up by the atoms' potentials in each slab's middle, and followed to the interface along any field there. Where a metal's carriers enter r²SCAN's own bands, they are read just behind the relaxed atoms. The crystals were relaxed once beforehand in VASP's r²SCAN+rVV10, and PET-MAD ranked their faces.", "check_against_measurements": {"summary": "The valence offsets were compared with published measurements on 103 pairs, whatever face was measured, and the conduction offsets on 40, many of them derived from measured gaps. They were 0.91 and 0.93 eV off (root mean square). Half of the valence offsets were within 0.38 eV, but 19 missed by over 1 eV, and the worst by 3.9 eV. Sorted afterwards, those with a face that is said to be made neutral by a partly filled plane, or with a warning of a field, did no better than predicting no change, and those with a gap of over 6 eV were about 1.2 eV off. The work and the dipole are unchecked. About a fifth of the library was added after this comparison: most of its magnets, ordered alloys and semimetals, every crystal of over 24 atoms, and those with Pr, Nd or a noble gas.", "properties": {"valence offset": {"bar": "missed, with a mean error in a change of 0.92 eV, against a bar of 0.35 and 1.76 for predicting no change", "least_change_taken_as_resolved": "0.95 eV"}, "conduction offset": {"bar": "missed, with a mean error in a change of 0.70 eV, against a bar of 0.35 and 1.42 for predicting no change", "least_change_taken_as_resolved": "0.95 eV"}}}, "known_limit": "Our DFT code often warns that a k-mesh, which is shifted off Γ, lacks the crystal's symmetry. For 107 bulk crystals with that warning, the HSE06 gaps were within 0.1 eV of VASP's. Its effect on the slabs is untested.", "no_result": "The band edges of bulk AgBiS₂ couldn't be calculated, so no DFT was run on the interface. The electrons did not reach self-consistency.", "run_times": ["structure search with the learned potential PET-MAD and D3 (179 atoms): 509 s on 16 vCPUs (AMD EPYC).", "r²SCAN+rVV10 potentials and edges of a bulk crystal in our DFT code, 2 runs (2 to 12 atoms): 5 s each on 16 vCPUs (AMD EPYC, Intel Xeon).", "HSE06 band edges of a bulk crystal in our DFT code, 2 runs (2 to 12 atoms): 6 to 21 s each on 16 vCPUs (Intel Xeon).", "a step, with no result: 388 s on 16 vCPUs (AMD EPYC)."]}